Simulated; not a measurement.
{"property": "how strain changes a point defect's energies", "host": "β-Ga2O3", "formula": "Ga2O3", "defect": "S on a site of O paired with Zn on a site of Ga", "symbol": "S_O–Zn_Ga", "method": "Plane-wave PAW DFT, in a supercell of 170 sites with one k-point away from Γ, Gaussian smearing of 0.01 eV and no symmetry, at 0 K and without vibrations, dispersion or spin–orbit coupling. Each charge starts from its own lowest site, structure and spin, which a search of many sites, rebonded shapes and random moves had found in r²SCAN and HSE06, without strain and with an older build. HSE06 relaxed the atoms to 0.005 eV/Å without strain, and to 0.01 at each strain of the series. DD-r²SCAN and r²SCAN each moved the atoms again, without strain. Each method has its own lattice and elastic constants, and its cutoff's middle is 510 eV in HSE06, 570 eV in DD-r²SCAN and 570 eV in r²SCAN. DD-r²SCAN is a dielectric-dependent global hybrid on r²SCAN, whose 26.5% of exact exchange is the inverse of r²SCAN's optical permittivity. G₀W₀ gives only the slope of the host's gap, on r²SCAN's orbitals and lattice and among 4×2×2 k-points, and warned that its gap or screening isn't converged. Each relaxed cell was searched for lower electronic states. A strained one starts from the unstrained structure and magnetic order, so another form may come lower under strain. Dipoles come from the stress less the perfect supercell's, averaged over the defect's own symmetry. Charged formation energies have Kumagai and Oba's correction, with r²SCAN's static permittivity and its slope in the strain. Their dipoles take the band edge's own slope, in place of the program's estimated offset.", "known_error": "Against measurements, and as a share of their mean size, HSE06 missed the volumes of 12 dopants in Si, Ge, GaAs and diamond by 20% on average, the pressure shifts of 16 levels in Si, Ge, GaAs and InP by 19%, and the traceless dipoles of 6 defects in Si and diamond by 26%, with every clear sign right. Most of those levels' shifts are largely the band's own. No other host was checked, and so no oxide or nitride.", "definitions": "Strain and stress are positive in tension. The conventional cell's a lies along x and its b in the plane of x and y, and tensors are listed as xx, yy, zz, yz, xz and xy. The elastic dipole is minus the formation energy's slope in the strain, with the atoms' chemical potentials fixed. The relaxation volume is that energy's slope in the pressure, where 1 Å³ is 6.24 meV/GPa. It's the crystal's change of volume at a fixed number of sites. An atom's listed neighbours are only its nearest, and may leave out bonds that are over about a tenth longer. A charged defect's values depend on where its electrons go, and have the Fermi level tied to the valence band's top unless they name the conduction band. Where a strain splits either edge, dipoles and slopes take its mean, while the series takes the highest valence state and the lowest conduction one. Under biaxial strain the crystal is a film on the named plane with a free face, and under uniaxial stress a bar along the named direction with free sides, both by linear elasticity. The values hold only for the printed form and its copies under the host's symmetry. Any form on an unlike site or along an unlike bond wasn't strained, though it can lie close in energy and have slopes of the other sign.", "notes": ["By the search it can also take the charge +5, at which it wasn't strained."], "host_crystal": {"space_group": "C2/m", "a_b_c_Å": {"HSE06": [12.279, 3.042, 5.808], "DD-r²SCAN": [12.163, 3.017, 5.77], "r²SCAN": [12.256, 3.04, 5.809]}, "β_in_HSE06_degrees": 103.8, "volume_per_atom_Å3": {"HSE06": 10.53, "DD-r²SCAN": 10.28, "r²SCAN": 10.51}, "bulk_modulus_GPa": {"HSE06": 181, "DD-r²SCAN": 197, "r²SCAN": 181}, "elastic_constants_in_HSE06_GPa": {"C11": 246, "C12": 127, "C13": 135, "C15": -19, "C22": 357, "C23": 81, "C25": 14, "C33": 358, "C35": 8, "C44": 52, "C46": 18, "C55": 76, "C66": 99}, "band_gap_eV": {"HSE06": 4.19, "DD-r²SCAN": 5.74, "r²SCAN": 3.02}, "gap_under_pressure_meV_per_GPa": {"HSE06": 46.3, "DD-r²SCAN": 44.7, "r²SCAN": 45.0, "G₀W₀": 53.8}, "dipole_to_add_per_unit_charge_for_the_conduction_band_in_HSE06_eV": [8.4, 7.8, 9.0, 0.0, -0.6, 0.0]}, "states": [{"charge": 3, "net_spin_μB": 0, "structure_in_HSE06": {"point_group_within_0.1_Å": "m", "in_words": "One S lies between the sites, with 2 O at 1.57 Å. One Zn lies between the sites, with 3 O at 1.86 to 1.95 Å and 1 S at 2.32 Å. A site of Ga, which in the perfect crystal has 6 neighbours at a mean 2.00 Å, is empty, with 3 O at 1.99 to 2.11 Å and 2 O at 2.33 to 2.34 Å from its middle. A site of O, which in the perfect crystal has 4 neighbours at a mean 2.01 Å, is empty, with 3 Ga at 2.32 to 2.35 Å from its middle. The host's other largest moves are Ga by 0.45 Å, O by 0.42 Å and O by 0.42 Å.", "nearest_atoms_Å": ["S 0.52 0.00 -0.85", "Zn -1.29 -0.01 0.59", "O 0.05 -1.30 -1.59", "O 0.04 1.30 -1.60", "O -2.61 0.00 -0.72", "O -0.76 1.71 1.36", "O -0.75 -1.71 1.37", "Ga 2.96 -0.01 -1.17", "Ga 1.10 1.70 2.05", "Ga 1.12 -1.71 2.06"]}, "Bader_charges_and_volumes_in_HSE06": "S +1.35 e and 13.4 Å³; Zn +1.29 e and 8.9 Å³; the perfect host's Ga +2.01 e and 7.7 Å³; the perfect host's O -1.34 e and 12.4 Å³", "elastic_dipole_eV": {"HSE06": [13.0, 22.6, 38.5, 0.0, -4.1, 0.0], "DD-r²SCAN": [13.6, 23.7, 39.3, 0.0, -3.8, 0.0], "r²SCAN": [11.7, 20.9, 36.9, 0.0, -4.2, 0.0]}, "relaxation_volume_Å3": {"HSE06": 20.1, "DD-r²SCAN": 18.9, "r²SCAN": 18.6}, "relaxation_volume_with_the_Fermi_level_at_the_conduction_band_Å3": {"HSE06": 42.3, "DD-r²SCAN": 40.4, "r²SCAN": 40.2}, "slopes_of_the_formation_energy": {"meV_per_%_of_biaxial_strain": {"(0 0 1)": {"HSE06": -117, "DD-r²SCAN": -120, "r²SCAN": -88}}, "meV_per_%_of_strain_under_uniaxial_stress": {"[1 0 0]": {"HSE06": 73, "DD-r²SCAN": 73, "r²SCAN": 80}}}}, {"charge": 1, "net_spin_μB": 0, "structure_in_HSE06": {"point_group_within_0.1_Å": "1", "in_words": "One S has 1 O at 1.68 Å and 2 Ga at 2.25 to 2.38 Å, and lies 0.75 Å from a site of O, which in the perfect crystal has 3 neighbours at a mean 1.91 Å. One Zn has 5 O at 1.98 to 2.15 Å, and lies 0.21 Å from a site of Ga, which in the perfect crystal has 6 neighbours at a mean 2.00 Å. The host's other largest moves are O by 0.73 Å and Ga by 0.40 Å.", "nearest_atoms_Å": ["S 0.51 0.95 -0.81", "Zn -0.50 -0.95 0.81", "O 1.85 1.79 -1.37", "O -2.38 -0.78 0.24", "O -0.61 -2.47 2.14", "O -0.06 -2.40 -0.53", "O 1.49 -0.83 1.42", "O -0.62 0.80 2.05", "Ga -0.73 0.72 -2.67", "Ga -0.52 2.37 0.80"]}, "Bader_charges_and_volumes_in_HSE06": "S -0.01 e and 17.1 Å³; Zn +1.37 e and 8.7 Å³", "elastic_dipole_eV": {"HSE06": [8.6, 17.1, 20.0, -0.2, 3.6, -3.7], "DD-r²SCAN": [9.3, 18.3, 21.1, 0.1, 4.0, -4.1], "r²SCAN": [8.1, 16.4, 19.1, 0.1, 3.5, -3.8]}, "relaxation_volume_Å3": {"HSE06": 12.6, "DD-r²SCAN": 12.3, "r²SCAN": 12.0}, "relaxation_volume_with_the_Fermi_level_at_the_conduction_band_Å3": {"HSE06": 20.0, "DD-r²SCAN": 19.5, "r²SCAN": 19.2}, "slopes_of_the_formation_energy": {"meV_per_%_of_biaxial_strain": {"(0 0 1)": {"HSE06": -139, "DD-r²SCAN": -150, "r²SCAN": -130}}, "meV_per_%_of_strain_under_uniaxial_stress": {"[1 0 0]": {"HSE06": 16, "DD-r²SCAN": 14, "r²SCAN": 17}}}}, {"charge": -1, "net_spin_μB": 0, "structure_in_HSE06": {"point_group_within_0.1_Å": "m", "in_words": "One Zn has 3 O at 1.89 to 1.94 Å and 1 S at 2.23 Å, and lies 0.35 Å from a site of Ga, which in the perfect crystal has 4 neighbours at a mean 1.84 Å. One S has 1 Zn at 2.23 Å and 2 Ga at 2.25 to 2.26 Å, and lies 0.45 Å from a site of O, which in the perfect crystal has 3 neighbours at a mean 1.91 Å.", "nearest_atoms_Å": ["Zn -0.52 0.00 -0.99", "S 0.51 0.00 0.99", "O -1.47 1.64 -1.03", "O -1.47 -1.63 -1.02", "O 1.06 0.01 -2.12", "Ga -0.28 1.62 2.34", "Ga -0.28 -1.62 2.35"]}, "Bader_charges_and_volumes_in_HSE06": "Zn +1.25 e and 9.8 Å³; S -1.01 e and 20.4 Å³", "elastic_dipole_eV": {"HSE06": [12.3, 15.6, 18.4, 0.0, -0.9, 0.0], "DD-r²SCAN": [13.5, 16.9, 19.8, 0.0, -1.1, 0.0], "r²SCAN": [12.8, 15.7, 18.1, 0.0, -0.8, 0.0]}, "relaxation_volume_Å3": {"HSE06": 13.2, "DD-r²SCAN": 13.1, "r²SCAN": 13.3}, "relaxation_volume_with_the_Fermi_level_at_the_conduction_band_Å3": {"HSE06": 5.8, "DD-r²SCAN": 6.0, "r²SCAN": 6.1}, "slopes_of_the_formation_energy": {"meV_per_%_of_biaxial_strain": {"(0 0 1)": {"HSE06": -166, "DD-r²SCAN": -178, "r²SCAN": -170}}, "meV_per_%_of_strain_under_uniaxial_stress": {"[1 0 0]": {"HSE06": -15, "DD-r²SCAN": -18, "r²SCAN": -20}}}}], "levels": [{"transition": "(+3/+1)", "notes": ["These charges' lowest forms are different centres, on unlike sites, along unlike axes or with their parts exchanged. So this level and its shifts hold only if the defect can move from one to the other."], "above_the_valence_band_eV": {"HSE06": 1.74, "DD-r²SCAN": 2.33, "r²SCAN": 0.78}, "growth_of_its_distance_from_the_valence_band_meV_per_GPa": {"HSE06": -23, "DD-r²SCAN": -21, "r²SCAN": -20}, "growth_of_its_distance_from_the_conduction_band_meV_per_GPa": {"HSE06": 70, "DD-r²SCAN": 65, "r²SCAN": 66}}, {"transition": "(+1/-1)", "notes": ["These charges' lowest forms are different centres, on unlike sites, along unlike axes or with their parts exchanged. So this level and its shifts hold only if the defect can move from one to the other."], "above_the_valence_band_eV": {"HSE06": 1.98, "DD-r²SCAN": 2.63, "r²SCAN": 1.06}, "growth_of_its_distance_from_the_valence_band_meV_per_GPa": {"HSE06": 2, "DD-r²SCAN": 2, "r²SCAN": 4}, "growth_of_its_distance_from_the_conduction_band_meV_per_GPa": {"HSE06": 44, "DD-r²SCAN": 42, "r²SCAN": 41}}], "agreement_of_the_methods": "Each of the defect's volumes and slopes has 3 methods. Of the 16 that aren't close to zero, they agree on every sign, and their range is a median 8% of the largest size. They agree on the order of the charges' volumes.", "series_in_HSE06": {"hydrostatic_pressure": {"volume_change_%": [-1.5, 0.0, 1.5], "pressure_GPa": [2.8, 0.0, -2.63], "band_gap_eV": [4.316, 4.19, 4.065], "charge_+3": {"change_in_formation_energy_meV": [341, 0, -349], "the_same_at_the_conduction_band_meV": [718, 0, -725], "mean_distance_from_S_to_its_2_nearest_O_Å": [1.569, 1.568, 1.567], "mean_distance_from_Zn_to_its_3_nearest_O_Å": [1.914, 1.922, 1.931]}, "charge_+1": {"change_in_formation_energy_meV": [214, 0, -215], "the_same_at_the_conduction_band_meV": [340, 0, -340], "mean_distance_from_S_to_its_1_nearest_O_Å": [1.681, 1.68, 1.68], "mean_distance_from_Zn_to_its_5_nearest_O_Å": [2.041, 2.052, 2.063]}, "charge_-1": {"change_in_formation_energy_meV": [226, 0, -221], "mean_distance_from_Zn_to_its_3_nearest_O_Å": [1.899, 1.909, 1.919], "mean_distance_from_S_to_its_1_nearest_Zn_Å": [2.219, 2.228, 2.238]}, "(+3/+1)_between_different_centres_above_the_valence_band_eV": [1.673, 1.736, 1.803], "(+1/-1)_between_different_centres_above_the_valence_band_eV": [1.991, 1.985, 1.981]}, "biaxial_strain_on_(0 0 1)": {"strain_%": [-2.0, -1.0, 0.0, 1.0, 2.0], "stress_GPa": [-7.17, -3.62, 0.0, 3.62, 7.17], "volume_change_per_unit_strain": 1.39, "band_gap_eV": [4.386, 4.293, 4.19, 4.038, 3.861], "rise_of_the_valence_top_beyond_its_mean_slope_meV": [-2, -1, 0, 41, 98], "charge_+3": {"change_in_formation_energy_meV": [186, 105, 0, -9, 10], "the_same_at_the_conduction_band_meV": [773, 414, 0, -465, -978], "mean_distance_from_S_to_its_2_nearest_O_Å": [1.571, 1.569, 1.568, 1.567, 1.566], "mean_distance_from_Zn_to_its_3_nearest_O_Å": [1.903, 1.912, 1.922, 1.934, 1.947]}, "charge_+1": {"change_in_formation_energy_meV": [276, 138, 0, -100, -187], "the_same_at_the_conduction_band_meV": [472, 241, 0, -252, -516], "mean_distance_from_S_to_its_1_nearest_O_Å": [1.681, 1.681, 1.68, 1.68, 1.68], "mean_distance_from_Zn_to_its_5_nearest_O_Å": [2.029, 2.04, 2.052, 2.064, 2.077]}, "charge_-1": {"change_in_formation_energy_meV": [330, 165, 0, -208, -437], "mean_distance_from_Zn_to_its_3_nearest_O_Å": [1.881, 1.894, 1.909, 1.924, 1.94], "mean_distance_from_S_to_its_1_nearest_Zn_Å": [2.224, 2.227, 2.228, 2.229, 2.23]}, "(+3/+1)_between_different_centres_above_the_valence_band_eV": [1.781, 1.752, 1.736, 1.69, 1.637], "(+1/-1)_between_different_centres_above_the_valence_band_eV": [2.012, 1.998, 1.985, 1.93, 1.86]}, "uniaxial_stress_along_[1 0 0]": {"strain_%": [-1.0, 0.0, 1.0], "stress_GPa": [-1.6, 0.0, 1.59], "volume_change_per_unit_strain": 0.39, "band_gap_eV": [4.221, 4.19, 4.157], "charge_+3": {"change_in_formation_energy_meV": [-78, 0, 78], "the_same_at_the_conduction_band_meV": [15, 0, -21], "mean_distance_from_S_to_its_2_nearest_O_Å": [1.567, 1.568, 1.569], "mean_distance_from_Zn_to_its_3_nearest_O_Å": [1.921, 1.922, 1.924]}, "charge_+1": {"change_in_formation_energy_meV": [-17, 0, 19], "the_same_at_the_conduction_band_meV": [14, 0, -14], "mean_distance_from_S_to_its_1_nearest_O_Å": [1.68, 1.68, 1.681], "mean_distance_from_Zn_to_its_5_nearest_O_Å": [2.048, 2.052, 2.055]}, "charge_-1": {"change_in_formation_energy_meV": [16, 0, -18], "mean_distance_from_Zn_to_its_3_nearest_O_Å": [1.905, 1.909, 1.913], "mean_distance_from_S_to_its_1_nearest_Zn_Å": [2.227, 2.228, 2.229]}, "(+3/+1)_between_different_centres_above_the_valence_band_eV": [1.766, 1.736, 1.706], "(+1/-1)_between_different_centres_above_the_valence_band_eV": [2.001, 1.985, 1.966]}}, "run_times": ["HSE06 relaxation and search for lower states of the perfect supercell, in the DFT code (170 atoms): 29 s on one H200.", "HSE06 relaxation and search for lower states, in the DFT code, 3 runs (170 atoms): 32 to 40 s each on one H100.", "HSE06 relaxations and searches for lower states under strain of the perfect supercell, in the DFT code, 2 runs (170 atoms): 53 to 57 s each on one H200.", "HSE06 relaxations and searches for lower states under strain of the perfect supercell, in the DFT code (170 atoms): 91 s on one H100.", "HSE06 relaxations and searches for lower states under strain, in the DFT code, 3 runs (170 atoms): 195 to 213 s each on one H100.", "DD-r²SCAN relaxation and search for lower states of the perfect supercell, in the DFT code (170 atoms): 42 s on one H200.", "DD-r²SCAN relaxation and search for lower states, in the DFT code, 3 runs (170 atoms): 47 to 76 s each on one H100.", "r²SCAN relaxation and search for lower states of the perfect supercell, in the DFT code (170 atoms): 139 s on 8 vCPUs (AMD EPYC).", "r²SCAN relaxation and search for lower states, in the DFT code, 3 runs (170 atoms): 210 to 274 s each on 8 vCPUs (AMD EPYC 9755)."]}